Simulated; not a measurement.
{"formula": "Ba2CuZn2", "space_group": "C2/m", "property": "Bader charges", "method": {"name": "r²SCAN, with Bader's analysis of the density", "program": "our DFT code", "known_error": "In our tests on over 100 crystals, our DFT code's and VASP's mean charges of an element differed by 0.01 e in the median, and by about 0.3 e at most, in perchlorates, where our DFT code's match a calculation with all the electrons."}, "notes": ["Sites are numbered by element in the order of the structure's list, and are given only where an element's atoms differ by 0.05 e or more.", "A Bader charge is not an oxidation state: in a salt it's usually smaller, and in an alloy it also counts how the atoms share the space.", "Our own script averages the atoms' charges, and gives any maximum of the density on a bond between two like atoms of a non-metal or metalloid to those atoms.", "Electrons between the atoms, as in an electride, count as an atom's unless the density has a maximum there."], "structure": {"cell": {"a": 12.077, "b": 4.429, "c": 12.216, "beta": 113.12}, "sites": [["Ba", "4i", 0.0909, 0, 0.393], ["Ba", "4i", 0.3015, 0, 0.8614], ["Cu", "4i", 0.4278, 0, 0.1782], ["Zn", "4i", 0.04, 0, 0.9093], ["Zn", "4i", 0.3766, 0, 0.3653]], "relaxed_in": "r²SCAN", "starting_structure": "a guess, made by putting other elements into a known structure and scaling its cell"}, "values": {"mean_charges_e": {"Ba": 1.09, "Cu": -0.73, "Zn": -0.73}, "charges_of_unlike_sites_e": {"Ba1": 1.03, "Ba2": 1.15, "Zn1": -0.52, "Zn2": -0.93}, "mean_basin_volumes_Å3": {"Ba": 31.8, "Cu": 25.3, "Zn": 30.6}}, "ground_state": {"method": "r²SCAN", "program": "our DFT code", "energy_above_hull_meV_per_atom": 51, "magnetic_order": "none"}, "run_times": {"this_property": ["Our DFT code, r²SCAN single point with Bader charges (10 atoms, 288 k-points): 21 s on 16 vCPUs (AMD EPYC)."]}}